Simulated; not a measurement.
{"formula": "SBr4", "space_group": "Ama2", "property": "Bader charges", "method": {"name": "r²SCAN+rVV10, with Bader's analysis of the density", "program": "our DFT code", "known_error": "In our tests on over 100 crystals, our DFT code's and VASP's mean charges of an element differed by 0.01 e in the median, and by about 0.3 e at most, in perchlorates, where our DFT code's match a calculation with all the electrons."}, "notes": ["Sites are numbered by element in the order of the structure's list, and are given only where an element's atoms differ by 0.05 e or more.", "A Bader charge is not an oxidation state: in a salt it's usually smaller, and in an alloy it also counts how the atoms share the space.", "Our own script averages the atoms' charges, and gives any maximum of the density on a bond between two like atoms of a non-metal or metalloid to those atoms.", "The remaining notes are on the crystal's structure and ground state.", "The gap of a halide in r²SCAN+rVV10 is typically 25 to 35% too narrow, by our tests."], "caution": "The crystal's structure or ground state is in some doubt; see the notes after the results.", "structure": {"cell": {"a": 8.487, "b": 16.45, "c": 4.405}, "sites": [["S", "4b", 0.25, 0.1362, 0], ["Br", "4b", 0.25, 0.0051, 0.141], ["Br", "4b", 0.25, 0.3396, 0.867], ["Br", "8c", 0.0317, 0.1447, 0.703]], "relaxed_in": "r²SCAN+rVV10", "starting_structure": "a guess, made by putting other elements into another crystal's structure, and relaxing or resizing it with learned potentials"}, "values": {"mean_charges_e": {"S": 0.21, "Br": -0.05}, "charges_of_unlike_sites_e": {"Br1": 0.03, "Br2": -0.29, "Br3": 0.03}, "mean_basin_volumes_Å3": {"S": 20.6, "Br": 33.3}}, "ground_state": {"method": "r²SCAN+rVV10", "program": "our DFT code", "energy_above_hull_meV_per_atom": 0, "magnetic_order": "none"}, "notes_on_the_results": {"notes": ["The remaining notes are on the crystal's structure and ground state.", "The crystal's relaxation began in space group Pm with 10 atoms in the primitive cell, and ended within 0.03 Å of the higher symmetry of space group Ama2.", "Learned potentials relaxed some other structures of this formula and put them higher, and DFT didn't calculate them, so one may still be lower."]}, "run_times": {"this_property": ["Our DFT code, r²SCAN+rVV10 single point with Bader charges (10 atoms, 144 k-points): 17 s on 16 vCPUs (Intel Xeon)."]}}